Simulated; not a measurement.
{"property": "how strain changes a point defect's energies", "host": "polar Hf0.5Zr0.5O2 with its cations ordered", "formula": "HfZrO4", "defect": "La on a site of Zr paired with Ti on a site of Hf", "symbol": "La_Zr–Ti_Hf", "method": "Plane-wave PAW DFT, in a supercell of 144 sites with one k-point away from Γ, Gaussian smearing of 0.01 eV and no symmetry, at 0 K and without vibrations, dispersion or spin–orbit coupling. Each charge starts from its own lowest site, structure and spin, which a search of many sites, rebonded shapes and random moves had found in r²SCAN and HSE06, without strain and with an older build. HSE06 relaxed the atoms to 0.005 eV/Å without strain, and to 0.01 at each strain of the series. DD-r²SCAN and r²SCAN each moved the atoms again, without strain. Each method has its own lattice and elastic constants, and its cutoff's middle is 510 eV in HSE06, 570 eV in DD-r²SCAN and 570 eV in r²SCAN. DD-r²SCAN is a dielectric-dependent global hybrid on r²SCAN, whose 20.5% of exact exchange is the inverse of r²SCAN's optical permittivity. Each relaxed cell was searched for lower electronic states, with an open shell's net spin held. A strained one starts from the unstrained structure and magnetic order, so another form may come lower under strain. Dipoles come from the stress less the perfect supercell's, averaged over the defect's own symmetry. Charged formation energies have Kumagai and Oba's correction, with r²SCAN's static permittivity and its slope in the strain. Their dipoles take the band edge's own slope, in place of the program's estimated offset.", "known_error": "Against measurements, and as a share of their mean size, HSE06 missed the volumes of 12 dopants in Si, Ge, GaAs and diamond by 20% on average, the pressure shifts of 16 levels in Si, Ge, GaAs and InP by 19%, and the traceless dipoles of 6 defects in Si and diamond by 26%, with every clear sign right. Most of those levels' shifts are largely the band's own. No other host was checked, and so no oxide or nitride.", "definitions": "Strain and stress are positive in tension. The conventional cell's a lies along x and its b in the plane of x and y, and tensors are listed as xx, yy, zz, yz, xz and xy. The elastic dipole is minus the formation energy's slope in the strain, with the atoms' chemical potentials fixed. The relaxation volume is that energy's slope in the pressure, where 1 Å³ is 6.24 meV/GPa. It's the crystal's change of volume at a fixed number of sites. An atom's listed neighbours are only its nearest, and may leave out bonds that are over about a tenth longer. A charged defect's values depend on where its electrons go, and have the Fermi level tied to the valence band's top unless they name the conduction band. Where a strain splits either edge, dipoles and slopes take its mean, while the series takes the highest valence state and the lowest conduction one. Under biaxial strain the crystal is a film on the named plane with a free face, and under uniaxial stress a bar along the named direction with free sides, both by linear elasticity. The values hold only for the printed form and its copies under the host's symmetry. Any form on an unlike site or along an unlike bond wasn't strained, though it can lie close in energy and have slopes of the other sign.", "notes": ["At the charge -3: In the search this pair lay above its separated parts at every Fermi level, so it isn't bound, and would last only while they can't move.", "By the search it can also take the charge 0 and +1, at which it wasn't strained.", "All the methods share a supercell and k-point that needn't have the host's symmetry. Where an unpaired electron has nearly equal orbitals to choose from, that can pick one or turn the dipole."], "host_crystal": {"space_group": "Pc", "a_b_c_Å": {"HSE06": [5.256, 5.046, 5.072], "DD-r²SCAN": [5.242, 5.034, 5.059], "r²SCAN": [5.265, 5.051, 5.078]}, "β_in_HSE06_degrees": 90.2, "volume_per_atom_Å3": {"HSE06": 11.21, "DD-r²SCAN": 11.13, "r²SCAN": 11.25}, "bulk_modulus_GPa": {"HSE06": 215, "DD-r²SCAN": 227, "r²SCAN": 214}, "elastic_constants_in_HSE06_GPa": {"C11": 370, "C12": 141, "C13": 105, "C22": 415, "C23": 132, "C25": 3, "C33": 406, "C35": 3, "C44": 95, "C46": -2, "C55": 88, "C66": 130}, "band_gap_eV": {"HSE06": 5.63, "DD-r²SCAN": 6.36, "r²SCAN": 4.47}, "gap_under_pressure_meV_per_GPa": {"HSE06": 10.9, "DD-r²SCAN": 13.5, "r²SCAN": 13.0}, "dipole_to_add_per_unit_charge_for_the_conduction_band_in_HSE06_eV": [-0.3, 3.6, 4.3, 0.0, 0.6, 0.0]}, "states": [{"charge": -1, "net_spin_μB": 0, "structure_in_HSE06": {"point_group_within_0.1_Å": "1", "in_words": "One La has 7 O at 2.26 to 2.47 Å and 1 O at 2.86 Å, and lies 0.17 Å from a site of Zr, which in the perfect crystal has 7 neighbours at a mean 2.16 Å. One Ti has 2 O at 1.83 to 1.86 Å, 3 O at 2.02 to 2.09 Å and 2 O at 2.34 to 2.43 Å, and lies on a site of Hf, which in the perfect crystal has 7 neighbours at a mean 2.15 Å. The host's other largest moves are O by 0.37 Å.", "nearest_atoms_Å": ["La -0.13 1.27 1.31", "Ti 0.13 -1.26 -1.31", "O 0.69 -0.57 0.28", "O -0.76 0.24 -1.95", "O 1.09 -2.60 -2.48", "O 1.80 -0.27 -2.03", "O -1.22 -2.30 -0.11", "O 1.25 2.52 2.65", "O -1.52 -2.33 -2.59", "O -2.14 0.32 0.48", "O -0.89 0.34 3.37", "O 1.46 2.52 -0.06", "O 1.40 -2.84 0.03", "O -1.38 2.84 -0.07", "O -1.54 2.80 2.63", "O 1.71 -0.20 2.93"]}, "Bader_charges_and_volumes_in_HSE06": "La +2.19 e and 16.0 Å³; Ti +2.41 e and 7.1 Å³; the perfect host's Hf +2.78 e and 9.7 Å³; the perfect host's O -1.38 e and 11.9 Å³; the perfect host's Zr +2.74 e and 9.8 Å³", "elastic_dipole_eV": {"HSE06": [10.4, 16.0, 14.6, 2.9, -1.2, -0.6], "DD-r²SCAN": [10.7, 16.6, 15.0, 2.9, -1.5, -0.7], "r²SCAN": [10.2, 16.1, 14.5, 2.6, -1.4, -0.6]}, "relaxation_volume_Å3": {"HSE06": 10.0, "DD-r²SCAN": 9.8, "r²SCAN": 10.0}, "relaxation_volume_with_the_Fermi_level_at_the_conduction_band_Å3": {"HSE06": 8.3, "DD-r²SCAN": 7.7, "r²SCAN": 7.9}, "slopes_of_the_formation_energy": {"meV_per_%_of_biaxial_strain": {"(0 0 1)": {"HSE06": -180, "DD-r²SCAN": -183, "r²SCAN": -175}}, "meV_per_%_of_strain_under_uniaxial_stress": {"[1 0 0]": {"HSE06": -34, "DD-r²SCAN": -30, "r²SCAN": -28}}}}, {"charge": -2, "net_spin_μB": 1, "structure_in_HSE06": {"point_group_within_0.04_Å": "1", "in_words": "One Ti has 1 O at 1.92 Å, 5 O at 2.09 to 2.19 Å and 1 O at 2.45 Å, and lies on a site of Hf, which in the perfect crystal has 7 neighbours at a mean 2.15 Å. One La has 7 O at 2.21 to 2.49 Å and 1 O at 2.83 Å, and lies 0.21 Å from a site of Zr, which in the perfect crystal has 7 neighbours at a mean 2.16 Å. The host's other largest moves are O by 0.39 Å and O by 0.30 Å. The largest moments, in μB, are 0.87 on Ti.", "nearest_atoms_Å": ["Ti 0.13 -1.26 1.26", "La -0.13 1.26 -1.26", "O -0.87 0.31 0.81", "O -1.32 -2.25 2.40", "O 0.63 -0.30 3.06", "O 1.75 -0.17 0.30", "O 1.33 -2.63 2.43", "O 1.16 -2.65 -0.09", "O 0.74 -0.49 -2.28", "O 1.25 2.56 0.02", "O -2.12 0.31 -2.19", "O -1.55 -2.32 -0.18", "O -1.55 2.81 0.01", "O -1.38 2.85 -2.69", "O 1.46 2.52 -2.69"]}, "Bader_charges_and_volumes_in_HSE06": "Ti +2.09 e and 8.4 Å³; La +2.19 e and 16.0 Å³", "elastic_dipole_eV": {"HSE06": [12.2, 21.4, 20.7, 4.7, -0.8, 0.9], "DD-r²SCAN": [13.2, 22.4, 21.5, 4.8, -1.1, 0.7], "r²SCAN": [12.0, 20.9, 20.4, 4.5, -1.2, 0.7]}, "relaxation_volume_Å3": {"HSE06": 13.2, "DD-r²SCAN": 13.3, "r²SCAN": 13.1}, "relaxation_volume_with_the_Fermi_level_at_the_conduction_band_Å3": {"HSE06": 9.7, "DD-r²SCAN": 9.0, "r²SCAN": 8.9}, "slopes_of_the_formation_energy": {"meV_per_%_of_biaxial_strain": {"(0 0 1)": {"HSE06": -215, "DD-r²SCAN": -227, "r²SCAN": -206}}, "meV_per_%_of_strain_under_uniaxial_stress": {"[1 0 0]": {"HSE06": -27, "DD-r²SCAN": -27, "r²SCAN": -21}}}}, {"charge": -3, "net_spin_μB": 2, "structure_in_HSE06": {"point_group_within_0.04_Å": "1", "in_words": "One La has 7 O at 2.22 to 2.52 Å and 1 O at 2.77 Å, and lies 0.24 Å from a site of Zr, which in the perfect crystal has 7 neighbours at a mean 2.16 Å. One Ti has 6 O at 2.06 to 2.26 Å and 1 O at 2.46 Å, and lies on a site of Hf, which in the perfect crystal has 7 neighbours at a mean 2.15 Å. The host's other largest moves are O by 0.37 Å and O by 0.33 Å. The largest moments, in μB, are 1.54 on Ti.", "nearest_atoms_Å": ["Ti 0.14 -1.27 1.25", "La -0.14 1.27 -1.25", "O -0.90 0.45 0.78", "O 0.62 -0.28 3.11", "O -1.39 -2.23 2.44", "O 0.76 -0.43 -2.34", "O 1.32 -2.71 2.48", "O 1.22 -2.68 -0.14", "O 1.77 -0.09 0.21", "O 1.25 2.61 0.00", "O -2.13 0.34 -2.20", "O -1.56 -2.30 -0.19", "O -1.56 2.89 -0.01", "O 1.45 2.55 -2.70", "O -1.39 2.88 -2.71"]}, "Bader_charges_and_volumes_in_HSE06": "La +2.17 e and 16.1 Å³; Ti +1.68 e and 10.0 Å³", "elastic_dipole_eV": {"HSE06": [14.2, 29.3, 27.7, 3.6, -2.2, 0.3], "DD-r²SCAN": [16.1, 31.0, 29.1, 3.7, -2.6, -0.1], "r²SCAN": [13.9, 28.2, 27.3, 3.5, -2.4, 0.4]}, "relaxation_volume_Å3": {"HSE06": 17.2, "DD-r²SCAN": 17.7, "r²SCAN": 17.0}, "relaxation_volume_with_the_Fermi_level_at_the_conduction_band_Å3": {"HSE06": 12.0, "DD-r²SCAN": 11.2, "r²SCAN": 10.7}, "slopes_of_the_formation_energy": {"meV_per_%_of_biaxial_strain": {"(0 0 1)": {"HSE06": -274, "DD-r²SCAN": -296, "r²SCAN": -257}}, "meV_per_%_of_strain_under_uniaxial_stress": {"[1 0 0]": {"HSE06": -12, "DD-r²SCAN": -16, "r²SCAN": -7}}}}], "levels": [{"transition": "(-1/-2)", "notes": ["These charges' lowest forms are different centres, on unlike sites, along unlike axes or with their parts exchanged. So this level and its shifts hold only if the defect can move from one to the other."], "above_the_valence_band_eV": {"HSE06": 3.91, "DD-r²SCAN": 4.22, "r²SCAN": 3.44}, "growth_of_its_distance_from_the_valence_band_meV_per_GPa": {"HSE06": 20, "DD-r²SCAN": 22, "r²SCAN": 19}, "growth_of_its_distance_from_the_conduction_band_meV_per_GPa": {"HSE06": -9, "DD-r²SCAN": -8, "r²SCAN": -6}}, {"transition": "(-2/-3)", "above_the_valence_band_eV": {"HSE06": 5.32, "DD-r²SCAN": 5.67, "r²SCAN": 4.42}, "growth_of_its_distance_from_the_valence_band_meV_per_GPa": {"HSE06": 25, "DD-r²SCAN": 27, "r²SCAN": 24}, "growth_of_its_distance_from_the_conduction_band_meV_per_GPa": {"HSE06": -14, "DD-r²SCAN": -14, "r²SCAN": -11}}], "agreement_of_the_methods": "Each of the defect's volumes and slopes has 3 methods. Of the 16 that aren't close to zero, they agree on every sign, and their range is a median 11% of the largest size. They agree on the order of the charges' volumes.", "series_in_HSE06": {"hydrostatic_pressure": {"volume_change_%": [-1.5, 0.0, 1.5], "pressure_GPa": [3.38, 0.0, -3.06], "band_gap_eV": [5.668, 5.627, 5.598], "charge_-1": {"change_in_formation_energy_meV": [200, 0, -204], "mean_distance_from_La_to_its_7_nearest_O_Å": [2.367, 2.379, 2.391], "mean_distance_from_Ti_to_its_3_nearest_O_Å": [1.907, 1.901, 1.895]}, "charge_-2": {"change_in_formation_energy_meV": [272, 0, -261], "mean_distance_from_Ti_to_its_3_nearest_O_Å": [2.034, 2.037, 2.041], "mean_distance_from_La_to_its_6_nearest_O_Å": [2.359, 2.369, 2.379]}, "charge_-3": {"change_in_formation_energy_meV": [358, 0, -334], "mean_distance_from_La_to_its_5_nearest_O_Å": [2.331, 2.342, 2.353], "mean_distance_from_Ti_to_its_6_nearest_O_Å": [2.177, 2.189, 2.201]}, "(-1/-2)_between_different_centres_above_the_valence_band_eV": [3.98, 3.908, 3.852], "(-2/-3)_above_the_valence_band_eV": [5.407, 5.321, 5.247]}, "biaxial_strain_on_(0 0 1)": {"strain_%": [-2.0, -1.0, 0.0, 1.0, 2.0], "stress_GPa": [-10.21, -4.89, 0.0, 4.36, 8.01], "volume_change_per_unit_strain": 1.42, "band_gap_eV": [5.648, 5.638, 5.627, 5.625, 5.643], "rise_of_the_valence_top_beyond_its_mean_slope_meV": [0, -1, 0, -4, -19], "charge_-1": {"change_in_formation_energy_meV": [311, 169, 0, -190, -399], "mean_distance_from_La_to_its_7_nearest_O_Å": [2.358, 2.368, 2.379, 2.391, 2.403], "mean_distance_from_Ti_to_its_3_nearest_O_Å": [1.912, 1.908, 1.901, 1.893, 1.883]}, "charge_-2": {"change_in_formation_energy_meV": [400, 212, 0, -214, -413], "mean_distance_from_Ti_to_its_3_nearest_O_Å": [2.035, 2.037, 2.037, 2.038, 2.038], "mean_distance_from_La_to_its_6_nearest_O_Å": [2.354, 2.361, 2.369, 2.378, 2.386]}, "charge_-3": {"change_in_formation_energy_meV": [506, 268, 0, -267, -495], "mean_distance_from_La_to_its_5_nearest_O_Å": [2.322, 2.331, 2.342, 2.353, 2.364], "mean_distance_from_Ti_to_its_6_nearest_O_Å": [2.166, 2.177, 2.189, 2.2, 2.21]}, "(-1/-2)_between_different_centres_above_the_valence_band_eV": [3.997, 3.951, 3.908, 3.883, 3.894], "(-2/-3)_above_the_valence_band_eV": [5.427, 5.377, 5.321, 5.268, 5.239]}, "uniaxial_stress_along_[1 0 0]": {"strain_%": [-1.0, 0.0, 1.0], "stress_GPa": [-3.24, 0.0, 2.98], "volume_change_per_unit_strain": 0.55, "band_gap_eV": [5.607, 5.627, 5.648], "charge_-1": {"change_in_formation_energy_meV": [29, 0, -39], "mean_distance_from_La_to_its_7_nearest_O_Å": [2.376, 2.379, 2.382], "mean_distance_from_Ti_to_its_3_nearest_O_Å": [1.906, 1.901, 1.896]}, "charge_-2": {"change_in_formation_energy_meV": [24, 0, -29], "mean_distance_from_Ti_to_its_3_nearest_O_Å": [2.037, 2.037, 2.037], "mean_distance_from_La_to_its_6_nearest_O_Å": [2.368, 2.369, 2.37]}, "charge_-3": {"change_in_formation_energy_meV": [13, 0, -16], "mean_distance_from_La_to_its_5_nearest_O_Å": [2.339, 2.342, 2.345], "mean_distance_from_Ti_to_its_6_nearest_O_Å": [2.185, 2.189, 2.192]}, "(-1/-2)_between_different_centres_above_the_valence_band_eV": [3.904, 3.908, 3.918], "(-2/-3)_above_the_valence_band_eV": [5.309, 5.321, 5.334]}}, "run_times": ["HSE06 relaxation and search for lower states of the perfect supercell, in the DFT code (144 atoms): 38 s on one H100.", "HSE06 relaxation and search for lower states, in the DFT code, 3 runs (144 atoms): 41 to 58 s each on one H100.", "HSE06 relaxations and searches for lower states under strain of the perfect supercell, in the DFT code, 2 runs (144 atoms): 71 to 140 s each on one H200.", "HSE06 relaxations and searches for lower states under strain of the perfect supercell, in the DFT code (144 atoms): 72 s on one H100.", "HSE06 relaxations and searches for lower states under strain, in the DFT code, 3 runs (144 atoms): 268 to 404 s each on one H100.", "DD-r²SCAN relaxation and search for lower states of the perfect supercell, in the DFT code (144 atoms): 51 s on one H100.", "DD-r²SCAN relaxation and search for lower states, in the DFT code, 3 runs (144 atoms): 57 to 78 s each on one H100.", "r²SCAN relaxation and search for lower states of the perfect supercell, in the DFT code (144 atoms): 185 s on 8 vCPUs (AMD EPYC).", "r²SCAN relaxation and search for lower states, in the DFT code, 3 runs (144 atoms): 365 to 659 s each on 8 vCPUs (AMD EPYC 9755)."]}